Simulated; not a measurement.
{"material": "Pm-3n Nb₃Pt(110) on R-3c Al₂O₃(01-12)", "family": "metals on semiconductors and insulators", "design": {"substrate": "Al2O3", "film": "Nb3Pt", "fit": 1}, "method": "One abrupt interface between two stoichiometric slabs in vacuum, at 0 K, with the film strained to the substrate. Indices are on the axes of each space group's standard setting. Each crystal was relaxed beforehand in r²SCAN+rVV10 in VASP. The learned potential PET-MAD ranked its faces and endings, and with D3 chose the arrangement, and but for magnetic metals and some other magnets set the film's thinning and inner displacements and each slab's far face, which DFT holds as they are. r²SCAN+rVV10 in our DFT code (PAW, 480 eV, dipole correction) relaxed up to 6 Å on each side of the interface, and the same atoms of each slab alone, for up to three pairs of endings. The values are those of the pair with the highest work of separation less the cost of its two cuts, which is the potential's less what the bare slabs gain in DFT. Band edges are those of the unstrained bulk crystals in HSE06, plus any spin–orbit shift from r²SCAN in VASP, lined up by the atoms' potentials in each slab's middle, and followed to the interface along any field there.", "check_against_measurements": {"summary": "The barriers were compared with published measurements on 249 pairs, whatever face was measured and with a pair's two barriers related by its measured gap, and were 0.45 eV off for electrons and 0.53 for holes (root mean square), with the largest misses on wide gaps. Their differences between two substrates under one metal beat predicting none, though for electrons only narrowly without the gaps of over 5 eV, but those between two metals on one substrate didn't: they were 0.44 eV off against 0.38, though 70% of those measured at 0.2 eV or more had the right sign. The works were compared with those of 62 pairs, mostly from liquid drops on ceramics or glass and then raised by 28% (the median by which the solid metals' calculated surface energies exceed their liquids' measured surface tensions), and were 0.76 J/m² too high on average, most of all on nitrides, SiC and diamond, and their differences were worse than predicting none (1.04 against 0.54 J/m²). The dipole is unchecked. Where two metals' barriers were calculated to differ by 0.65 eV or more, the measured difference was typically a third of that, so a ranking of metals is the calculation's, and may not hold in real contacts. The 25 electron barriers that were calculated at 0.6 eV or less, with 1.5 eV or more for holes, were 0.5 eV too low on average. About a fifth of the library was added after this comparison: most of its magnets, ordered alloys and semimetals, every crystal of over 24 atoms, and those with Pr, Nd or a noble gas. Eleven electron barriers with those metals, seven of them Cr's, were then 0.77 eV off, or 0.43 without Cr on BN, which was 2.2 eV too low. Three more were stopped unfinished.", "properties": {"electron barrier": {"bar": "missed, with an error in a change of substrate of 0.63 eV, against a bar of 0.40 and 1.31 for predicting no change", "least_change_taken_as_resolved": "0.65 eV"}, "hole barrier": {"bar": "missed, with an error in a change of substrate of 0.80 eV, against a bar of 0.40 and 1.71 for predicting no change", "least_change_taken_as_resolved": "0.8 eV"}}, "failed": {"a barrier's change between two metals on one substrate": "an error of 0.44 eV, against a bar of 0.40 and 0.38 for predicting no change", "work of separation": "an error in a change of 1.04 J/m², against a bar of 0.45 and 0.54 for predicting no change"}}, "known_limit": "Against measurements of liquid metals on crystals with a gap, this method's works of separation did worse than predicting no change. They are those of ideal, clean faces, and can be many times the measured ones, above all on diamond, SiC and nitrides. Our DFT code often warns that a k-mesh, which is shifted off Γ, lacks the crystal's symmetry. For 107 bulk crystals with that warning, the HSE06 gaps were within 0.1 eV of VASP's. Its effect on the slabs is untested.", "warnings": ["Nothing tests how far the two crystals would react in time, or whether this interface could be grown. Other faces, endings or oxygen contents can give very different values."], "substrate": {"formula": "Al2O3", "space_group": "R-3c", "lattice_lengths_A": [4.749, 4.749, 12.952], "face": "(01-12)", "cells_in_the_ending": 1, "outer_planes_before_relaxing": "O₂, Al₂ at 0.4 Å, O₂ at 1.1 Å, Al₂ at 1.8 Å", "on_the_relaxed_bare_face": "each element's outermost atom lies at a depth of 0.0 Å for O and 0.4 Å for Al", "hse06_gap_eV": 8.2, "r2scan_rvv10_gap_without_spin_orbit_coupling_eV": 7.18, "spin_orbit_coupling_included": false, "bare_ionisation_energy_eV": 8.26, "bare_electron_affinity_eV": 0.06}, "film": {"formula": "Nb3Pt", "space_group": "Pm-3n", "lattice_lengths_A": [5.159, 5.159, 5.159], "face": "(110)", "cells_in_the_ending": 1, "outer_planes_before_relaxing": "Nb₂, Nb₂ at 0.9 Å, Pt₂ at 1.8 Å, Nb₂ at 2.7 Å", "on_the_relaxed_bare_face": "each element's outermost atom lies at a depth of 0.0 Å for Nb and 1.5 Å for Pt", "note": "The lattice lengths are the unstrained crystal's, and the bare levels the strained film's.", "bare_work_function_eV": 4.15}, "fit": "2 cells of Nb₃Pt(110) on 3 of Al₂O₃(01-12), with [001] along [01-1-1], in 72.9 Å² and 214 atoms; the film is strained by −0.9% and −2.4% in the plane and +2.1% along its normal", "values": {"electron_barrier_eV": 2.97, "hole_barrier_eV": 5.23, "work_of_separation_J_per_m2": 2.04, "shortest_distance_across_A": 2.07, "interface_dipole_eV": 1.12}, "standard_errors": {}, "definitions": {"electron_barrier_eV": "The substrate's conduction edge less the Fermi level.", "hole_barrier_eV": "The Fermi level less the substrate's valence edge.", "work_of_separation_J_per_m2": "The energy to part the interface into two relaxed slabs, with the film still strained.", "shortest_distance_across_A": "The shortest distance between an atom of the substrate and one of the film.", "interface_dipole_eV": "How far joining raises the film's levels against the substrate's, from where a common vacuum level puts them."}, "search": ["the learned potential PET-MAD, with D3's dispersion, relaxed 30 placings of 3 pairs of endings, and has a work of separation of 2.22 J/m² for this one", "Al₂O₃ ends, before relaxing and in one cell of its face, in O₂, Al₂ at 0.4 Å, O₂ at 1.1 Å, Al₂ at 1.8 Å", "Nb₃Pt ends, before relaxing and in one cell of its face, in Nb₂, Nb₂ at 0.9 Å, Pt₂ at 1.8 Å, Nb₂ at 2.7 Å"], "other_endings": ["in the same DFT with Nb₃Pt ending in Nb₂, Pt₂ at 0.9 Å, Nb₂ at 1.8 Å, Nb₂ at 2.7 Å, which ranks 0.19 J/m² behind: electron barrier 3.35 eV, hole barrier 4.84 eV, dipole +0.30 eV and work of separation 1.84 J/m², with a bare work function of 3.72 eV for Nb₃Pt and Nb–O nearest across (its joined cell's furthest atom, of Nb, moved 0.48 Å)", "in the same DFT with Nb₃Pt ending in Pt₂, Nb₂ at 0.9 Å, Nb₂ at 1.8 Å, Nb₂ at 2.7 Å, which ranks 0.43 J/m² behind: electron barrier 3.79 eV, hole barrier 4.40 eV, dipole +1.00 eV and work of separation 1.61 J/m², with a bare work function of 4.86 eV for Nb₃Pt and Nb–O nearest across (its joined cell's furthest atom, of Pt, moved 0.64 Å)"], "bonding": "shortest distance across 2.07 Å (Nb–O, the film's atom first); contacts within 1.17 times their covalent radii and 0.7 Å of both atoms' shortest: Nb–O 11.0 per nm² at 2.07–2.54 Å, Nb–Al 11.0 per nm² at 2.72–3.21 Å", "structure": {"cell_A": [[0.0, 5.115, 0.0], [-14.247, 0.0, 0.0], [0.0, 0.0, 44.8]], "symbols": "O O Al Al O O Al Al O O O O Al Al O O Al Al O O O O Al Al O O Al Al O O O O Al Al O O Al Al O O O O Al Al O O Al Al O O O O Al Al O O Al Al O O O O Al Al O O Al Al O O O O Al Al O O Al Al O O O O Al Al O O Al Al O O O O Al Al O O Al Al O O O O Al Al O O Al Al O O O O Al Al O O Al Al O O O O Al Al O O Al Al O O O O Al Al O O Al Al O O O O Al Al O O Al Al O O Nb Nb Pt Pt Nb Nb Nb Nb Nb Nb Pt Pt Nb Nb Nb Nb Nb Nb Pt Pt Nb Nb Nb Nb Nb Nb Pt Pt Nb Nb Nb Nb Nb Nb Pt Pt Nb Nb Nb Nb Nb Nb Pt Pt Nb Nb Nb Nb Nb Nb Pt Pt Nb Nb Nb Nb Nb Nb Pt Pt Nb Nb Nb Nb", "substrate_atoms": 150, "positions_from_the_learned_potential_A": [[-6.36, 1.02, 6.8], [-5.51, 3.57, 6.8], [-4.88, 0.12, 7.2], [-6.99, 2.68, 7.2], [-8.05, 4.15, 7.71], [-8.57, 1.6, 7.71], [-7.14, 0.47, 8.49], [-9.48, 3.03, 8.49], [-5.48, 4.85, 8.94], [-6.39, 2.29, 8.94], [-8.76, 3.12, 10.21], [-7.86, 0.56, 10.21], [-7.12, 2.35, 10.6], [-4.75, 4.91, 10.6], [-5.67, 1.23, 11.31], [-6.2, 3.79, 11.31], [-9.5, 2.68, 12.01], [-7.12, 0.12, 12.01], [-7.85, 1.91, 12.37], [-8.77, 4.47, 12.37], [-6.4, 0.21, 13.71], [-5.48, 2.76, 13.71], [-4.75, 4.55, 14.07], [-7.12, 2.0, 14.07], [-8.04, 3.44, 14.78], [-8.58, 0.88, 14.78], [-7.12, 4.88, 15.49], [-9.5, 2.32, 15.49], [-5.48, 4.11, 15.84], [-6.4, 1.56, 15.84], [-8.77, 2.41, 17.19], [-7.85, 4.97, 17.19], [-7.12, 1.64, 17.54], [-4.75, 4.2, 17.54], [-5.68, 0.52, 18.28], [-6.22, 3.08, 18.28], [-9.5, 1.98, 19.0], [-7.12, 4.54, 19.0], [-7.87, 1.19, 19.4], [-8.76, 3.75, 19.4], [-6.38, 4.62, 20.74], [-5.5, 2.06, 20.69], [-4.72, 3.81, 21.0], [-7.15, 1.31, 21.12], [-8.02, 2.8, 21.88], [-8.6, 0.24, 21.89], [-6.89, 4.14, 22.53], [-9.73, 1.58, 22.53], [-5.33, 3.32, 22.9], [-6.34, 0.83, 22.9], [-1.61, 1.02, 6.8], [-0.77, 3.57, 6.8], [-0.13, 0.12, 7.2], [-2.24, 2.68, 7.2], [-3.3, 4.15, 7.71], [-3.82, 1.6, 7.71], [-2.39, 0.47, 8.49], [-4.73, 3.03, 8.49], [-0.73, 4.85, 8.94], [-1.64, 2.29, 8.94], [-4.01, 3.12, 10.21], [-3.11, 0.56, 10.21], [-2.37, 2.35, 10.6], [-0.0, 4.91, 10.6], [-0.92, 1.23, 11.31], [-1.45, 3.79, 11.31], [-4.75, 2.68, 12.01], [-2.37, 0.12, 12.01], [-3.1, 1.91, 12.37], [-4.02, 4.47, 12.37], [-1.65, 0.21, 13.71], [-0.73, 2.76, 13.71], [-0.0, 4.55, 14.07], [-2.37, 2.0, 14.07], [-3.29, 3.44, 14.78], [-3.83, 0.88, 14.78], [-2.37, 4.88, 15.49], [-4.75, 2.32, 15.49], [-0.73, 4.11, 15.84], [-1.65, 1.56, 15.84], [-4.02, 2.41, 17.19], [-3.1, 4.97, 17.19], [-2.37, 1.64, 17.54], [-0.0, 4.2, 17.54], [-0.92, 0.53, 18.23], [-1.46, 3.09, 18.23], [-4.77, 1.97, 18.96], [-2.39, 4.52, 18.9], [-3.12, 1.21, 19.29], [-4.03, 3.76, 19.31], [-1.68, 4.62, 20.56], [-0.69, 2.06, 20.56], [-0.06, 3.87, 20.93], [-2.32, 1.31, 20.93], [-3.27, 2.7, 21.69], [-3.83, 0.15, 21.72], [-2.41, 4.23, 22.38], [-4.66, 1.61, 22.44], [-0.79, 3.39, 22.59], [-1.59, 0.84, 22.6], [-11.11, 1.02, 6.8], [-10.26, 3.57, 6.8], [-9.63, 0.12, 7.2], [-11.74, 2.68, 7.2], [-12.8, 4.15, 7.71], [-13.32, 1.6, 7.71], [-11.89, 0.47, 8.49], [-14.23, 3.03, 8.49], [-10.23, 4.85, 8.94], [-11.14, 2.29, 8.94], [-13.51, 3.12, 10.21], [-12.61, 0.56, 10.21], [-11.87, 2.35, 10.6], [-9.5, 4.91, 10.6], [-10.42, 1.23, 11.31], [-10.95, 3.79, 11.31], [-14.25, 2.68, 12.01], [-11.87, 0.12, 12.01], [-12.6, 1.91, 12.37], [-13.52, 4.47, 12.37], [-11.15, 0.21, 13.71], [-10.23, 2.76, 13.71], [-9.5, 4.55, 14.07], [-11.87, 2.0, 14.07], [-12.79, 3.44, 14.78], [-13.33, 0.88, 14.78], [-11.87, 4.88, 15.49], [-14.25, 2.32, 15.49], [-10.23, 4.11, 15.84], [-11.15, 1.56, 15.84], [-13.52, 2.41, 17.19], [-12.6, 4.97, 17.19], [-11.87, 1.64, 17.54], [-9.5, 4.2, 17.54], [-10.4, 0.52, 18.28], [-10.94, 3.08, 18.28], [-14.23, 1.96, 18.9], [-11.86, 4.53, 18.96], [-12.59, 1.2, 19.31], [-13.5, 3.77, 19.29], [-11.13, 4.61, 20.69], [-10.24, 2.06, 20.74], [-9.47, 3.87, 21.12], [-11.9, 1.25, 21.0], [-12.79, 2.71, 21.72], [-13.35, 0.15, 21.69], [-11.97, 4.17, 22.45], [-14.21, 1.67, 22.38], [-10.28, 3.39, 22.9], [-11.29, 0.76, 22.9], [-5.59, 4.44, 38.0], [-3.89, 1.88, 38.0], [-6.48, 1.88, 37.13], [-3.0, 4.44, 37.14], [-0.28, 4.44, 36.35], [-2.09, 1.88, 36.34], [-4.75, 3.17, 35.33], [-4.75, 0.61, 35.33], [-2.02, 4.44, 34.47], [-0.33, 1.89, 34.47], [-2.96, 1.89, 33.51], [-6.53, 4.45, 33.51], [-3.84, 4.44, 32.6], [-5.64, 1.89, 32.6], [-1.18, 3.17, 31.67], [-1.19, 0.61, 31.67], [-5.63, 4.44, 30.74], [-3.85, 1.89, 30.74], [-6.53, 1.89, 29.81], [-2.96, 4.45, 29.8], [-0.26, 4.43, 28.84], [-2.09, 1.87, 28.85], [-4.74, 3.15, 27.96], [-4.79, 0.6, 27.91], [-2.16, 4.43, 27.11], [-0.2, 1.87, 27.11], [-3.07, 1.89, 26.08], [-6.48, 4.37, 26.13], [-3.94, 4.47, 25.13], [-5.63, 1.94, 24.94], [-1.12, 3.18, 24.61], [-1.25, 0.62, 24.61], [-12.71, 4.44, 38.0], [-11.01, 1.88, 38.0], [-13.61, 1.88, 37.13], [-10.13, 4.44, 37.14], [-7.4, 4.44, 36.35], [-9.21, 1.88, 36.34], [-11.87, 3.17, 35.33], [-11.87, 0.61, 35.33], [-9.15, 4.44, 34.47], [-7.46, 1.89, 34.47], [-10.08, 1.89, 33.51], [-13.65, 4.45, 33.51], [-10.97, 4.44, 32.6], [-12.76, 1.89, 32.6], [-8.31, 3.17, 31.67], [-8.31, 0.61, 31.67], [-12.76, 4.44, 30.74], [-10.97, 1.89, 30.74], [-13.65, 1.89, 29.81], [-10.09, 4.45, 29.8], [-7.43, 4.44, 28.86], [-9.18, 1.89, 28.87], [-11.82, 3.16, 27.91], [-11.87, 0.59, 27.96], [-9.26, 4.45, 27.03], [-7.35, 1.89, 27.03], [-10.13, 1.81, 26.14], [-13.53, 4.45, 26.07], [-10.97, 4.51, 24.94], [-12.68, 1.91, 25.12], [-8.62, 3.14, 24.41], [-8.01, 0.58, 24.41]], "relaxed_positions_A": [[-6.36, 1.02, 6.8], [-5.51, 3.57, 6.8], [-4.88, 0.12, 7.2], [-6.99, 2.68, 7.2], [-8.05, 4.15, 7.71], [-8.57, 1.6, 7.71], [-7.14, 0.47, 8.49], [-9.48, 3.03, 8.49], [-5.48, 4.85, 8.94], [-6.39, 2.29, 8.94], [-8.76, 3.12, 10.21], [-7.86, 0.56, 10.21], [-7.12, 2.35, 10.6], [-4.75, 4.91, 10.6], [-5.67, 1.23, 11.31], [-6.2, 3.79, 11.31], [-9.5, 2.68, 12.01], [-7.12, 0.12, 12.01], [-7.85, 1.91, 12.37], [-8.77, 4.47, 12.37], [-6.4, 0.21, 13.71], [-5.48, 2.76, 13.71], [-4.75, 4.55, 14.07], [-7.12, 2.0, 14.07], [-8.04, 3.44, 14.78], [-8.58, 0.88, 14.78], [-7.12, 4.88, 15.49], [-9.5, 2.32, 15.49], [-5.48, 4.11, 15.84], [-6.4, 1.56, 15.84], [-8.77, 2.41, 17.19], [-7.85, 4.97, 17.19], [-7.12, 1.64, 17.54], [-4.75, 4.2, 17.54], [-5.68, 0.52, 18.26], [-6.21, 3.08, 18.27], [-9.5, 1.97, 19.0], [-7.12, 4.53, 19.0], [-7.86, 1.2, 19.36], [-8.76, 3.75, 19.36], [-6.38, 4.61, 20.72], [-5.49, 2.05, 20.68], [-4.73, 3.81, 21.02], [-7.15, 1.3, 21.09], [-8.02, 2.79, 21.82], [-8.6, 0.23, 21.82], [-6.92, 4.14, 22.51], [-9.7, 1.58, 22.51], [-5.36, 3.32, 22.87], [-6.35, 0.83, 22.89], [-1.61, 1.02, 6.8], [-0.77, 3.57, 6.8], [-0.13, 0.12, 7.2], [-2.24, 2.68, 7.2], [-3.3, 4.15, 7.71], [-3.82, 1.6, 7.71], [-2.39, 0.47, 8.49], [-4.73, 3.03, 8.49], [-0.73, 4.85, 8.94], [-1.64, 2.29, 8.94], [-4.01, 3.12, 10.21], [-3.11, 0.56, 10.21], [-2.37, 2.35, 10.6], [-0.0, 4.91, 10.6], [-0.92, 1.23, 11.31], [-1.45, 3.79, 11.31], [-4.75, 2.68, 12.01], [-2.37, 0.12, 12.01], [-3.1, 1.91, 12.37], [-4.02, 4.47, 12.37], [-1.65, 0.21, 13.71], [-0.73, 2.76, 13.71], [0.0, 4.55, 14.07], [-2.37, 2.0, 14.07], [-3.29, 3.44, 14.78], [-3.83, 0.88, 14.78], [-2.37, 4.88, 15.49], [-4.75, 2.32, 15.49], [-0.73, 4.11, 15.84], [-1.65, 1.56, 15.84], [-4.02, 2.41, 17.19], [-3.1, 4.97, 17.19], [-2.37, 1.64, 17.54], [0.0, 4.2, 17.54], [-0.92, 0.53, 18.22], [-1.46, 3.09, 18.22], [-4.76, 1.97, 18.96], [-2.39, 4.52, 18.92], [-3.11, 1.21, 19.3], [-4.03, 3.76, 19.31], [-1.68, 4.62, 20.58], [-0.7, 2.06, 20.58], [-0.05, 3.85, 20.96], [-2.32, 1.3, 20.96], [-3.28, 2.7, 21.71], [-3.83, 0.16, 21.73], [-2.42, 4.23, 22.42], [-4.69, 1.62, 22.43], [-0.8, 3.38, 22.63], [-1.57, 0.82, 22.63], [-11.11, 1.02, 6.8], [-10.26, 3.57, 6.8], [-9.63, 0.12, 7.2], [-11.74, 2.68, 7.2], [-12.8, 4.15, 7.71], [-13.32, 1.6, 7.71], [-11.89, 0.47, 8.49], [-14.23, 3.03, 8.49], [-10.23, 4.85, 8.94], [-11.14, 2.29, 8.94], [-13.51, 3.12, 10.21], [-12.61, 0.56, 10.21], [-11.87, 2.35, 10.6], [-9.5, 4.91, 10.6], [-10.42, 1.23, 11.31], [-10.95, 3.79, 11.31], [-14.25, 2.68, 12.01], [-11.87, 0.12, 12.01], [-12.6, 1.91, 12.37], [-13.52, 4.47, 12.37], [-11.15, 0.21, 13.71], [-10.23, 2.76, 13.71], [-9.5, 4.55, 14.07], [-11.87, 2.0, 14.07], [-12.79, 3.44, 14.78], [-13.33, 0.88, 14.78], [-11.87, 4.88, 15.49], [-14.25, 2.32, 15.49], [-10.23, 4.11, 15.84], [-11.15, 1.56, 15.84], [-13.52, 2.41, 17.19], [-12.6, 4.97, 17.19], [-11.87, 1.64, 17.54], [-9.5, 4.2, 17.54], [-10.41, 0.53, 18.27], [-10.94, 3.08, 18.26], [-14.23, 1.96, 18.92], [-11.86, 4.52, 18.96], [-12.59, 1.2, 19.31], [-13.51, 3.77, 19.3], [-11.13, 4.6, 20.68], [-10.24, 2.06, 20.72], [-9.47, 3.86, 21.09], [-11.9, 1.25, 21.02], [-12.79, 2.71, 21.73], [-13.35, 0.14, 21.71], [-11.93, 4.18, 22.43], [-14.2, 1.67, 22.42], [-10.27, 3.39, 22.89], [-11.26, 0.76, 22.87], [-5.59, 4.49, 38.08], [-3.9, 1.93, 38.08], [-6.49, 1.93, 37.21], [-3.01, 4.48, 37.21], [-0.28, 4.49, 36.42], [-2.09, 1.93, 36.42], [-4.75, 3.21, 35.41], [-4.75, 0.66, 35.41], [-2.03, 4.49, 34.55], [-0.34, 1.93, 34.55], [-2.96, 1.93, 33.59], [-6.53, 4.49, 33.59], [-3.85, 4.49, 32.67], [-5.64, 1.93, 32.67], [-1.19, 3.22, 31.75], [-1.19, 0.66, 31.75], [-5.64, 4.49, 30.82], [-3.85, 1.93, 30.82], [-6.53, 1.93, 29.89], [-2.97, 4.49, 29.88], [-0.28, 4.47, 28.92], [-2.09, 1.91, 28.92], [-4.75, 3.2, 28.04], [-4.79, 0.64, 28.0], [-2.15, 4.47, 27.14], [-0.22, 1.92, 27.13], [-3.08, 1.93, 26.12], [-6.51, 4.42, 26.25], [-3.95, 4.51, 25.22], [-5.69, 1.99, 25.01], [-1.12, 3.19, 24.66], [-1.25, 0.63, 24.66], [-12.71, 4.49, 38.08], [-11.02, 1.93, 38.08], [-13.61, 1.93, 37.21], [-10.13, 4.48, 37.21], [-7.41, 4.49, 36.42], [-9.21, 1.93, 36.42], [-11.87, 3.21, 35.41], [-11.87, 0.66, 35.41], [-9.15, 4.49, 34.55], [-7.46, 1.93, 34.55], [-10.08, 1.93, 33.59], [-13.66, 4.49, 33.59], [-10.97, 4.49, 32.67], [-12.77, 1.93, 32.67], [-8.31, 3.22, 31.75], [-8.32, 0.66, 31.75], [-12.76, 4.49, 30.82], [-10.97, 1.93, 30.82], [-13.65, 1.93, 29.89], [-10.09, 4.49, 29.88], [-7.44, 4.5, 28.97], [-9.18, 1.94, 28.97], [-11.83, 3.2, 28.0], [-11.87, 0.64, 28.04], [-9.24, 4.49, 27.1], [-7.37, 1.93, 27.1], [-10.11, 1.87, 26.25], [-13.54, 4.49, 26.12], [-10.93, 4.55, 25.01], [-12.67, 1.95, 25.22], [-8.67, 3.19, 24.46], [-7.95, 0.63, 24.46]], "largest_force_eV_per_A": 0.079}, "run_times": ["structure search with the learned potential PET-MAD and D3 (214 atoms): 556 s on 16 vCPUs (Intel Xeon).", "r²SCAN+rVV10 potentials and edges of a bulk crystal in our DFT code (10 atoms): 8 s on 16 vCPUs (AMD EPYC).", "HSE06 band edges of a bulk crystal in our DFT code (10 atoms): 20 s on 16 vCPUs (Intel Xeon).", "r²SCAN+rVV10 relaxation of a slab in our DFT code, 7 runs (64 to 214 atoms): 157 to 1,701 s each on 16 vCPUs (AMD EPYC, Intel Xeon).", "r²SCAN+rVV10 single point of a slab in our DFT code, 7 runs (64 to 214 atoms): 82 to 642 s each on 16 vCPUs (AMD EPYC, Intel Xeon)."]}